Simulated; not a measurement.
{"series": "Cu clusters on bare TaC(100)", "what_changes": "the number of atoms", "about": "These values are gathered from the members' own records, and the series may have further members that aren't given here. A pair of members is compared in the methods that have both. The methods disagree on it if two put it in opposite orders, each by more than any stated margin, and it's otherwise too close to tell if one is within that margin. Signs are counted likewise. A percentage is null where the mean size is within the margin. Agreement between methods doesn't show that they're right.", "quantities": [{"quantity": "binding of the last atom, against a lone adatom, in eV", "methods_and_checks": ["Slab DFT in our DFT code, on the lowest flat and heaped clusters that a search with learned potentials and DFT found. Each semilocal method relaxed those, and any hybrid's or VASP's values are single points. A positive binding is a gain. One that breaks or much stretches a bond of the slab counts as reacted, and is used only where no other was found, or where most clusters react. A cluster is heaped if an atom sits on top of others, or stands over 1.2 Å above one and clearly further from the slab, so an upright one counts. Any other is called flat, and can be tilted, puckered or even three-dimensional. Either may be a saddle. This method missed our own marks against measurements. In r²SCAN+rVV10, dimers' binding on metals had a median error of 47% (0.09 eV; always guessing the measured median gives 34%), too strong in 6 of 14, with the right sign in 10 of 11 changes over 0.1 eV. Lone atoms' binding, nearly all on metals, had a median error of 26% (0.53 eV; always guessing the measured median gives 15%), too strong in 21 of 26, with the right sign in 48 of 62 changes over 0.1 eV. Whether the flat cluster of six is the lower gave the observed wetting in 50 of 59 pairs, and wrongly said 'wets' in 9 and 'does not wet' in 0, while guessing that metals alone are wetted gets 50. No nitride, silica or passivated face was among these. The search can miss a form's lowest cluster, and the slab, its mesh or a sheet's cell can be too small. A search of twice the effort from another seed, on 25 random pairs whose surface mostly stays intact, ended over 0.1 eV lower for 8 of 129 structures and as much higher for 1 (by at most 1.2 eV, or 11% of that one's binding against free atoms). It found 6 forms that the first hadn't, and missed 3. With a denser mesh (and a metal one layer thicker) or a wider sheet, the binding per atom of 12 clusters of four against free atoms moved by at most 0.09 eV (2%). Heaped less flat moved by at most 0.11 eV (10% of its mean size), but for one case whose new search missed the lowest heap, by 2.0 eV."], "members": [{"member": "2 atoms", "r²SCAN+rVV10": 1.14, "RPBE": 0.87, "PBEsol": 1.07}, {"member": "3 atoms", "r²SCAN+rVV10": 0.93, "RPBE": 0.75, "PBEsol": 0.88}, {"member": "4 atoms", "r²SCAN+rVV10": 0.99, "RPBE": 0.85, "PBEsol": 0.94}, {"member": "5 atoms", "r²SCAN+rVV10": 1.16, "RPBE": 1.01, "PBEsol": 1.08}, {"member": "6 atoms", "r²SCAN+rVV10": 1.14, "RPBE": 1.02, "PBEsol": 1.02}], "agreement": {"margin": 0.05, "all methods": {"on_each_member's_sign": {"agree": 5, "disagree": 0}, "on_each_pair's_order": {"agree": 6, "disagree": 0, "too_close_to_tell": 4}}, "RPBE against r²SCAN+rVV10": {"on_each_member's_sign": {"agree": 5, "disagree": 0}, "on_each_pair's_order": {"agree": 6, "disagree": 0, "too_close_to_tell": 4}, "mean_difference": -0.172, "mean_absolute_difference_as_percent_of_the_mean_size": 16.0, "mean_absolute_difference_in_changes_between_members_as_percent_of_their_mean_size": 55.7}, "PBEsol against r²SCAN+rVV10": {"on_each_member's_sign": {"agree": 5, "disagree": 0}, "on_each_pair's_order": {"agree": 7, "disagree": 0, "too_close_to_tell": 3}, "mean_difference": -0.074, "mean_absolute_difference_as_percent_of_the_mean_size": 6.9, "mean_absolute_difference_in_changes_between_members_as_percent_of_their_mean_size": 27.9}}}, {"quantity": "energy per atom over the bulk metal, in eV", "methods_and_checks": ["Slab DFT in our DFT code, on the lowest flat and heaped clusters that a search with learned potentials and DFT found. Each semilocal method relaxed those, and any hybrid's or VASP's values are single points. A positive binding is a gain. One that breaks or much stretches a bond of the slab counts as reacted, and is used only where no other was found, or where most clusters react. A cluster is heaped if an atom sits on top of others, or stands over 1.2 Å above one and clearly further from the slab, so an upright one counts. Any other is called flat, and can be tilted, puckered or even three-dimensional. Either may be a saddle. This method missed our own marks against measurements. In r²SCAN+rVV10, dimers' binding on metals had a median error of 47% (0.09 eV; always guessing the measured median gives 34%), too strong in 6 of 14, with the right sign in 10 of 11 changes over 0.1 eV. Lone atoms' binding, nearly all on metals, had a median error of 26% (0.53 eV; always guessing the measured median gives 15%), too strong in 21 of 26, with the right sign in 48 of 62 changes over 0.1 eV. Whether the flat cluster of six is the lower gave the observed wetting in 50 of 59 pairs, and wrongly said 'wets' in 9 and 'does not wet' in 0, while guessing that metals alone are wetted gets 50. No nitride, silica or passivated face was among these. The search can miss a form's lowest cluster, and the slab, its mesh or a sheet's cell can be too small. A search of twice the effort from another seed, on 25 random pairs whose surface mostly stays intact, ended over 0.1 eV lower for 8 of 129 structures and as much higher for 1 (by at most 1.2 eV, or 11% of that one's binding against free atoms). It found 6 forms that the first hadn't, and missed 3. With a denser mesh (and a metal one layer thicker) or a wider sheet, the binding per atom of 12 clusters of four against free atoms moved by at most 0.09 eV (2%). Heaped less flat moved by at most 0.11 eV (10% of its mean size), but for one case whose new search missed the lowest heap, by 2.0 eV."], "members": [{"member": "2 atoms", "r²SCAN+rVV10": 1.02, "RPBE": 0.85, "PBEsol": 0.93}, {"member": "3 atoms", "r²SCAN+rVV10": 0.9, "RPBE": 0.74, "PBEsol": 0.82}, {"member": "4 atoms", "r²SCAN+rVV10": 0.82, "RPBE": 0.66, "PBEsol": 0.74}, {"member": "5 atoms", "r²SCAN+rVV10": 0.74, "RPBE": 0.59, "PBEsol": 0.67}, {"member": "6 atoms", "r²SCAN+rVV10": 0.69, "RPBE": 0.53, "PBEsol": 0.64}], "agreement": {"margin": 0.04, "all methods": {"on_each_member's_sign": {"agree": 5, "disagree": 0}, "on_each_pair's_order": {"agree": 9, "disagree": 0, "too_close_to_tell": 1}}, "RPBE against r²SCAN+rVV10": {"on_each_member's_sign": {"agree": 5, "disagree": 0}, "on_each_pair's_order": {"agree": 10, "disagree": 0}, "mean_difference": -0.16, "mean_absolute_difference_as_percent_of_the_mean_size": 19.2, "mean_absolute_difference_in_changes_between_members_as_percent_of_their_mean_size": 4.9}, "PBEsol against r²SCAN+rVV10": {"on_each_member's_sign": {"agree": 5, "disagree": 0}, "on_each_pair's_order": {"agree": 9, "disagree": 0, "too_close_to_tell": 1}, "mean_difference": -0.074, "mean_absolute_difference_as_percent_of_the_mean_size": 8.9, "mean_absolute_difference_in_changes_between_members_as_percent_of_their_mean_size": 11.0}}}, {"quantity": "heaped less flat, for the whole cluster (positive if flat is lower), in eV", "methods_and_checks": ["Slab DFT in our DFT code, on the lowest flat and heaped clusters that a search with learned potentials and DFT found. Each semilocal method relaxed those, and any hybrid's or VASP's values are single points. A positive binding is a gain. One that breaks or much stretches a bond of the slab counts as reacted, and is used only where no other was found, or where most clusters react. A cluster is heaped if an atom sits on top of others, or stands over 1.2 Å above one and clearly further from the slab, so an upright one counts. Any other is called flat, and can be tilted, puckered or even three-dimensional. Either may be a saddle. This method missed our own marks against measurements. In r²SCAN+rVV10, dimers' binding on metals had a median error of 47% (0.09 eV; always guessing the measured median gives 34%), too strong in 6 of 14, with the right sign in 10 of 11 changes over 0.1 eV. Lone atoms' binding, nearly all on metals, had a median error of 26% (0.53 eV; always guessing the measured median gives 15%), too strong in 21 of 26, with the right sign in 48 of 62 changes over 0.1 eV. Whether the flat cluster of six is the lower gave the observed wetting in 50 of 59 pairs, and wrongly said 'wets' in 9 and 'does not wet' in 0, while guessing that metals alone are wetted gets 50. No nitride, silica or passivated face was among these. The search can miss a form's lowest cluster, and the slab, its mesh or a sheet's cell can be too small. A search of twice the effort from another seed, on 25 random pairs whose surface mostly stays intact, ended over 0.1 eV lower for 8 of 129 structures and as much higher for 1 (by at most 1.2 eV, or 11% of that one's binding against free atoms). It found 6 forms that the first hadn't, and missed 3. With a denser mesh (and a metal one layer thicker) or a wider sheet, the binding per atom of 12 clusters of four against free atoms moved by at most 0.09 eV (2%). Heaped less flat moved by at most 0.11 eV (10% of its mean size), but for one case whose new search missed the lowest heap, by 2.0 eV."], "members": [{"member": "3 atoms", "r²SCAN+rVV10": 0.63, "RPBE": 0.26, "PBEsol": 0.63}, {"member": "4 atoms", "r²SCAN+rVV10": 0.68, "RPBE": 0.34, "PBEsol": 0.69}, {"member": "5 atoms", "r²SCAN+rVV10": -0.12, "RPBE": -0.17, "PBEsol": -0.09}, {"member": "6 atoms", "r²SCAN+rVV10": -0.28, "RPBE": -0.42, "PBEsol": -0.17}], "agreement": {"margin": 0.05, "all methods": {"on_each_member's_sign": {"agree": 4, "disagree": 0}, "on_each_pair's_order": {"agree": 5, "disagree": 0, "too_close_to_tell": 1}}, "RPBE against r²SCAN+rVV10": {"on_each_member's_sign": {"agree": 4, "disagree": 0}, "on_each_pair's_order": {"agree": 5, "disagree": 0, "too_close_to_tell": 1}, "mean_difference": -0.225, "mean_absolute_difference_as_percent_of_the_mean_size": 52.6, "mean_absolute_difference_in_changes_between_members_as_percent_of_their_mean_size": 32.0}, "PBEsol against r²SCAN+rVV10": {"on_each_member's_sign": {"agree": 4, "disagree": 0}, "on_each_pair's_order": {"agree": 5, "disagree": 0, "too_close_to_tell": 1}, "mean_difference": 0.0375, "mean_absolute_difference_as_percent_of_the_mean_size": 8.8, "mean_absolute_difference_in_changes_between_members_as_percent_of_their_mean_size": 9.6}}}]}